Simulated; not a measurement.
{"formula": "Fr2TlBr4", "space_group": "I4/mmm", "property": "plasma frequency and Fermi velocity", "method": {"name": "r²SCAN+rVV10", "program": "The DFT code and BoltzTraP2 26.3.1", "known_error": "In our tests on 28 metals, its plasma frequencies missed the measured ones by 13% in the median and were mostly too high, most of all in the magnets Fe and FeSn, at 1.7 and 2.6 times the measured."}, "notes": ["BoltzTraP2 interpolated the bands from 180 irreducible k-points. The sums over the Fermi surface are at 300 K, without spin–orbit coupling. The plasma frequency is Drude's, unscreened. All electrons are taken to have one mean free path λ, which isn't calculated. Correlations that make electrons heavier are left out.", "The remaining notes are on the crystal's structure and ground state.", "Nearly all the compounds of Fr from which the hull is built are copies of like elements' compounds, so a missing competing phase is likelier than usual."], "caution": "Some of these results are doubtful; see the notes after them.", "structure": {"cell": {"a": 5.656, "c": 18.461}, "sites": [["Fr", "4e", 0, 0, 0.358], ["Tl", "2a", 0, 0, 0], ["Br", "4c", 0, 0.5, 0], ["Br", "4e", 0, 0, 0.1621]], "relaxed_in": "r²SCAN+rVV10", "starting_structure": "a guess, made by putting other elements into another crystal's structure, with its cell estimated from like compounds, by learned potentials and a fit to DFT's volumes"}, "values": {"plasma_frequency_eV": 2.18, "rms_fermi_velocity_1e5_m_per_s": 7.81, "resistivity_times_mean_free_path_1e-16_ohm_m2": 80.3, "lowest_plasma_frequency_eV": 0.1, "highest_plasma_frequency_eV": 2.67, "resistivity_times_mean_free_path_along_best_axis_1e-16_ohm_m2": 53.6, "resistivity_times_mean_free_path_along_worst_axis_1e-16_ohm_m2": null}, "ground_state": {"method": "r²SCAN+rVV10", "program": "dft", "energy_above_hull_meV_per_atom": 31, "magnetic_order": "none"}, "notes_on_the_results": {"notes": ["The plasma frequency is 2.67 eV in the ab plane and 0.10 along c, with a root mean square of 2.18. On their own k-mesh, these sums have 0.13 states per eV and atom at the Fermi level.", "The resistivity times λ is 53.6 × 10⁻¹⁶ Ω m² in the ab plane and 37000 along c, with a harmonic mean of 80.3. A product of over 999 isn't given as a value, since it is only rough, and the k-mesh's noise can make it far too low.", "A plasma frequency under 0.2 eV may be mostly the k-mesh's noise."]}, "run_times": {"this_property": ["r²SCAN+rVV10 single point with band energies (7 atoms, 147 k-points, bands at 30 k-points): 20 s on 4 vCPUs (AMD EPYC).", "r²SCAN+rVV10 single point with band energies, 4 runs (7 atoms, 147 k-points): from 10 s (bands at 87 k-points) to 34 s (bands at 320 k-points) on 16 vCPUs (Intel Xeon), summing to 89 s.", "BoltzTraP2, band interpolation and Boltzmann transport, 3 runs (7 atoms, 1 band): from 2 s (30 irreducible k-points) to 3 s (180 irreducible k-points) on 4 vCPUs (Intel Xeon), summing to 7 s.", "Together these used 26 vCPU-minutes."]}}